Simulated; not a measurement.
{"formula": "La3RuBi", "space_group": "Pnma", "property": "Bader charges", "method": {"name": "r²SCAN+rVV10, with Bader's analysis of the density", "program": "our DFT code", "known_error": "In our tests on over 100 crystals, our DFT code's and VASP's mean charges of an element differed by 0.01 e in the median, and by about 0.3 e at most, in perchlorates, where our DFT code's match a calculation with all the electrons."}, "notes": ["Sites are numbered by element in the order of the structure's list, and are given only where an element's atoms differ by 0.05 e or more.", "A Bader charge is not an oxidation state: in a salt it's usually smaller, and in an alloy it also counts how the atoms share the space.", "Our own script averages the atoms' charges, and gives any maximum of the density on a bond between two like atoms of a non-metal or metalloid to those atoms.", "Electrons between the atoms, as in an electride, count as an atom's unless the density has a maximum there.", "The values leave out spin–orbit coupling."], "caution": "The crystal's structure or ground state is in some doubt; see the notes after the results.", "values": {"mean_charges_e": {"La": 1.16, "Ru": -1.87, "Bi": -1.63}, "charges_of_unlike_sites_e": {"La1": 1.16, "La2": 1.14, "La3": 1.19}, "mean_basin_volumes_Å3": {"La": 26.1, "Ru": 31.8, "Bi": 44.1}}, "structure": {"cell": {"a": 8.581, "b": 4.623, "c": 15.554}, "sites": [["La", "4c", 0.0284, 0.25, 0.1047], ["La", "4c", 0.1472, 0.25, 0.5045], ["La", "4c", 0.2993, 0.25, 0.792], ["Ru", "4c", 0.1705, 0.25, 0.9332], ["Bi", "4c", 0.4143, 0.25, 0.1762]], "relaxed_in": "r²SCAN+rVV10", "starting_structure": "a guess, made by putting other elements into another crystal's structure, and relaxing or resizing it with learned potentials"}, "ground_state": {"method": "r²SCAN+rVV10", "program": "our DFT code", "energy_above_hull_meV_per_atom": 0, "magnetic_order": "none"}, "notes_on_the_results": {"notes": ["The remaining notes are on the crystal's structure and ground state.", "Learned potentials relaxed some other structures of this formula and put them higher, and DFT didn't calculate them, so one may still be lower."]}, "run_times": {"this_property": ["Our DFT code, r²SCAN+rVV10 single point with Bader charges (20 atoms, 162 k-points): 38 s on 16 vCPUs (AMD EPYC)."]}}